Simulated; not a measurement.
{"reaction": "Rh(acac)(CO) + HI → RhH(acac)I(CO)", "what": "Oxidative addition in the gas: the metal inserts into the I–H bond of HI.", "abbreviations": {"acac": "acetylacetonate, C5H7O2"}, "about": "One reaction of two uncharged molecules in the gas. The first is a precursor for atomic layer or chemical vapour deposition, a fragment of one or the product of its earlier exchanges, and the other a co-reactant, etchant, by-product or radical that it may meet. Such reactions run where doses overlap, and are only analogues of those on a surface. The reaction was listed by rule, so the same pair may react faster in another way, and its molecules may never have been made. Each is taken as a monomer, though some, such as BH3 and many of Al's, dimerise. Formulas show which atoms are joined, and no multiple bonds.", "method": {"program": "PySCF 2.15.1, in Gaussian basis sets with density fitting. Elements beyond Kr have scalar-relativistic core potentials, and lighter ones no relativity.", "search": "The learned potential OrbMol-v2 searched each molecule's shapes, conformers and spins. It sought the path from random guesses with the bonds half made, and by drawing the free molecules together, and followed each saddle down on both sides. Isomers of one complex are taken to interconvert freely.", "structures": "The lowest few forms of each molecule and the lowest path's saddles were relaxed in ωB97X-D3(BJ), in def2-TZVP with def2-SVP on C and H. So were that path's intermediates, and the reactants' complex and the deepest one where the potential binds them by over 34 kJ/mol, in one whole spin. That functional also gave the harmonic vibrations (by finite differences), the dipoles, the Mayer bond orders and the Hirshfeld charges, whose free atoms are spherical, spin-restricted Hartree–Fock ones.", "energies": "Single points on those structures in def2-TZVPD, with no counterpoise correction. ωB97M-V is the main method, and each molecule has the spin that is lowest in it. Open shells are unrestricted, and so is a singlet saddle, pair's complex or molecule with a partly filled d shell, where ωB97X-D3(BJ) finds that lower. Those states were tested for stability only in that functional, from which the others start. The d⁰ molecules of Cr, Ru and Os were tested too, unless a doubt says otherwise, but are taken as open shells only where all four functionals prefer that by 8 kJ/mol or more, since exact exchange favours it. Other singlet molecules are restricted and untested. r²SCAN has no exact exchange, and usually puts barriers too low. Spin–orbit coupling is left out, but for the levels of free O, OH and halogen atoms, which are from separate first-order PBE0 runs in our DFT code.", "thermal_terms": "Ideal gases at 1 bar, of rigid rotors with unscaled harmonic vibrations, each in one conformer. The entropy of modes under about 100 cm⁻¹ is damped by Grimme's formula. All the methods share these terms.", "rates": "Transition-state theory from the free reactants over each saddle, with Eckart's tunnelling. That is in series with their meeting, as hard spheres 5 Å across, and with the products' parting, by detailed balance with such a meeting (or for a single product, with its falling apart at kT/h). They're forward rates, in the limit of high pressure, with any complex in a steady state. An error of 10 kJ/mol changes one eightfold at 300 °C. The shared entropies' error can be tenfold too, and isn't in the spread."}, "known_errors": ["Against measurements on small molecules, ωB97M-V missed three of our five marks. Its reaction enthalpies are off by 7 kJ/mol on average (8%) in 27 cases with no transition metal, which passed, and by 20 (24%) in 14 with one, which missed. Its 16 rates of abstraction are off threefold on average, which passed. Its 12 other rates are off twentyfold, and their changes between like cases by 106%, which missed. The worst are its only two of transition metals: Ti(NMe2)4 with NH3 is ten million times too slow, for no known reason, and Fe(CO)4 with H2, which changes spin, 20,000 times too fast. Its 20 activation energies are off by 7 kJ/mol (42%), which missed. In that order CCSD(T), which lacks that Ti case, is off by 6%, 16%, elevenfold, eightfold and 21%. Four more cases have no calculated rate. Nearly all the rates are of silanes and germanes, and none is of Mo, W, Ru, Rh or Ir, nor of an exchange between centres, a silylation, an addition to an oxo or a transfer of O.", "In 47 random cases with a rate, most of them small, a separate search from other random starts gave one over ten times higher in 1 (2%), by 300,000 times, and over ten times lower in 2.", "DFT refines only the potential's lowest saddle for a stage, unless that fails. "], "molecules": {"Rh(acac)(CO)": {"spin": "singlet", "other_spins_over_it_kJ_mol": {"triplet": {"ωB97M-V": 34.5, "PW6B95-D3(BJ)": 41.9, "PBE0-D3(BJ)": 36.0, "r²SCAN-D4": 41.9}}, "charges_e": ["Rh +0.26"], "dipole_D": 2.96, "symmetry_number": 1}, "HI": {"spin": "singlet", "reacting_bonds": ["I–H 1.61 Å, order 0.99"], "charges_e": ["I -0.06"], "dipole_D": 0.51, "symmetry_number": 1}, "RhH(acac)I(CO)": {"spin": "singlet", "reacting_bonds": ["Rh–I 2.57 Å, order 1.01", "Rh–H 1.49 Å, order 0.95"], "charges_e": ["Rh +0.38"], "dipole_D": 5.63, "symmetry_number": 1}}, "the_parted_bond_in_the_product": "I–H 2.89 Å, order 0.03", "reaction_enthalpy_at_298_K_kJ_mol": {"ωB97M-V": -153.0, "PW6B95-D3(BJ)": -151.9, "PBE0-D3(BJ)": -163.1, "r²SCAN-D4": -181.8, "range": "29.9 kJ/mol, 18% of their mean size", "signs": "agree"}, "of_which_zero_point_kJ_mol": 10.5, "reaction_entropy_at_298_K_J_mol_K": -147.5, "ωB97M-V_reaction_free_energy_at_1_bar_kJ_mol": {"100 °C": -97.5, "200 °C": -82.2, "300 °C": -66.9, "400 °C": -51.7}, "paths": [{"whole_spin": "singlet", "tries": 80, "path": "The lowest found. A lower one may exist.", "stages": [{"no_barrier": "On the potential the free reactants can fall together into the product with no barrier. ωB97X-D3(BJ) single points at 21 places on that approach, from +2 to -181 kJ/mol over those molecules in their lowest spins, show none over 4 kJ/mol, though one between two of them wouldn't show, and that functional and basis tend to bind more than ωB97M-V does."}], "lowest_complexes_found": [{"what": "the reactants' complex", "enthalpy_over_the_free_reactants_at_298_K_kJ_mol": {"ωB97M-V": -88.5, "PW6B95-D3(BJ)": -89.4, "PBE0-D3(BJ)": -94.8, "r²SCAN-D4": -96.3, "range": "7.8 kJ/mol, 8% of their mean size", "signs": "agree"}, "entropy_at_298_K_J_mol_K": -139.7, "parting": ["I–H 1.61 Å, order 0.95"], "forming": ["Rh–I 2.58 Å, order 0.61", "Rh–H 3.14 Å, order 0.00"], "charge_on_the_first_reactants_atoms_e": -0.22}]}], "rates": {"no_saddle": "The methods enter only by the reaction's free energy, so their agreement says nothing of the rate's error.", "°C": [100, 200, 300, 400], "log10_rate_constant_cm3_per_molecule_and_s": {"hard spheres": [-9.6, -9.6, -9.5, -9.5]}, "ωB97M-V_log10_chance_per_collision": [0.0, 0.0, 0.0, 0.0], "ωB97M-V_limited_at_300_°C_by": "the reactants' meeting, so this is only a ceiling, and the need to line up can make the real rate far lower"}, "doubts": ["A single product has to lose its energy in collisions, so at a reactor's low pressure the rate can be far lower, or the product may fall apart in another way."], "run_times": ["search over shapes, conformers and spins, with the learned potential OrbMol-v2, 3 runs (2 to 19 atoms): 7 to 86 s each on 4 vCPUs (Intel Xeon).", "ωB97X-D3(BJ) relaxations and vibrations, and single points in four functionals, in PySCF (17 atoms): 3,216 s on 8 vCPUs (AMD EPYC).", "ωB97X-D3(BJ) relaxations and vibrations, and single points in four functionals, in PySCF (2 atoms): 11 s on 4 vCPUs (AMD EPYC).", "ωB97X-D3(BJ) relaxations and vibrations, and single points in four functionals, in PySCF (19 atoms): 2,479 s on 16 vCPUs (AMD EPYC).", "search for a reaction's path, with the learned potential OrbMol-v2 (19 atoms): 436 s on 16 vCPUs (AMD EPYC).", "ωB97X-D3(BJ) single points along a path, in PySCF (19 atoms): 876 s on 16 vCPUs (AMD EPYC).", "ωB97X-D3(BJ) relaxation of a complex, its vibrations, and single points in four functionals, in PySCF (19 atoms): 1,842 s on 16 vCPUs (AMD EPYC)."]}